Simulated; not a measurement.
{"formula": "TiO(SeO4)", "space_group": "C2/c", "property": "Bader charges", "method": {"name": "r²SCAN, with Bader's analysis of the density", "program": "our DFT code", "known_error": "In our tests on over 100 crystals, our DFT code's and VASP's mean charges of an element differed by 0.01 e in the median, and by about 0.3 e at most, in perchlorates, where our DFT code's match a calculation with all the electrons."}, "notes": ["Sites are numbered by element in the order of the structure's list, and are given only where an element's atoms differ by 0.05 e or more.", "A Bader charge is not an oxidation state: in a salt it's usually smaller, and in an alloy it also counts how the atoms share the space.", "Our own script averages the atoms' charges, and gives any maximum of the density on a bond between two like atoms of a non-metal or metalloid to those atoms.", "The remaining notes are on the crystal's structure and ground state.", "In a wide-gap oxide of Ti, V, Nb, Ta, Mo or W, the gap in r²SCAN is typically 0 to 15% below the measured edge of absorption, by our tests."], "values": {"mean_charges_e": {"Ti": 2.39, "Se": 3.06, "O": -1.09}, "charges_of_unlike_sites_e": {"O1": -1.11, "O2": -1.09, "O3": -1.04, "O4": -1.11, "O5": -1.1}, "mean_basin_volumes_Å3": {"Ti": 7.0, "Se": 8.1, "O": 15.4}}, "structure": {"cell": {"a": 5.321, "b": 14.18, "c": 9.767, "beta": 90.97}, "sites": [["Ti", "4c", 0.25, 0.25, 0], ["Ti", "4e", 0, 0.5926, 0.25], ["Se", "8f", 0.2482, 0.1091, 0.5647], ["O", "8f", 0.0346, 0.1513, 0.9112], ["O", "8f", 0.0477, 0.3041, 0.4055], ["O", "8f", 0.1856, 0.3283, 0.8498], ["O", "8f", 0.2173, 0.4756, 0.3269], ["O", "8f", 0.2361, 0.4303, 0.5938]], "relaxed_in": "r²SCAN", "starting_structure": "a guess, made by putting other elements into another crystal's structure, and relaxing or resizing it with learned potentials"}, "ground_state": {"method": "r²SCAN", "program": "our DFT code", "energy_above_hull_meV_per_atom": 19, "magnetic_order": "none"}, "notes_on_the_results": {"notes": ["The remaining notes are on the crystal's structure and ground state.", "An estimate puts this formula's other structure higher. It rests on a stored DFT result in our DFT code's r²SCAN+rVV10, shifted by a fit to the scale of our DFT code's r²SCAN. Only the shift depends on a structure that a learned potential relaxed."]}, "run_times": {"this_property": ["Our DFT code, r²SCAN single point with Bader charges (28 atoms, 108 k-points): 24 s on 16 vCPUs (AMD EPYC)."]}}